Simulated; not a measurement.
{"reaction": "Pt(CH2CHCH2)2 + H2 → PtH2(CH2CHCH2)2", "what": "Oxidative addition in the gas: the metal inserts into the H–H bond of H2.", "abbreviations": {"CH2CHCH2": "allyl"}, "about": "One reaction of two uncharged molecules in the gas. The first is a precursor for atomic layer or chemical vapour deposition, a fragment of one or the product of its earlier exchanges, and the other a co-reactant, etchant, by-product or radical that it may meet. Such reactions run where doses overlap, and are only analogues of those on a surface. The reaction was listed by rule, so the same pair may react faster in another way, and its molecules may never have been made. Each is taken as a monomer, though some, such as BH3 and many of Al's, dimerise. Formulas show which atoms are joined, and no multiple bonds.", "method": {"program": "PySCF 2.15.1, in Gaussian basis sets with density fitting. Elements beyond Kr have scalar-relativistic core potentials, and lighter ones no relativity.", "search": "The learned potential OrbMol-v2 searched each molecule's shapes, conformers and spins. It sought the path from random guesses with the bonds half made, and by drawing the free molecules together, and followed each saddle down on both sides. Isomers of one complex are taken to interconvert freely.", "structures": "The lowest few forms of each molecule and the lowest path's saddles were relaxed in ωB97X-D3(BJ), in def2-TZVP with def2-SVP on C and H. So were that path's intermediates, and the reactants' complex and the deepest one where the potential binds them by over 34 kJ/mol, in one whole spin. That functional also gave the harmonic vibrations (by finite differences), the dipoles, the Mayer bond orders and the Hirshfeld charges, whose free atoms are spherical, spin-restricted Hartree–Fock ones.", "energies": "Single points on those structures in def2-TZVPD, with no counterpoise correction. ωB97M-V is the main method, and each molecule has the spin that is lowest in it. Open shells are unrestricted, and so is a singlet saddle, pair's complex or molecule with a partly filled d shell, where ωB97X-D3(BJ) finds that lower. Those states were tested for stability only in that functional, from which the others start. The d⁰ molecules of Cr, Ru and Os were tested too, unless a doubt says otherwise, but are taken as open shells only where all four functionals prefer that by 8 kJ/mol or more, since exact exchange favours it. Other singlet molecules are restricted and untested. r²SCAN has no exact exchange, and usually puts barriers too low. Spin–orbit coupling is left out, but for the levels of free O, OH and halogen atoms, which are from separate first-order PBE0 runs in our DFT code.", "CCSD(T)": "On restricted Hartree–Fock orbitals with a frozen core, in def2-TZVPP, plus MP2's change on going to def2-QZVPP. It isn't extrapolated to a complete basis. Transition metals' outer s and p shells, and the d shells of Ga to Br and In to I, are correlated in these valence bases with no counterpoise correction, which overbinds their saddles and complexes (by up to 26 kJ/mol, or 39%, in a few tests in MP2).", "thermal_terms": "Ideal gases at 1 bar, of rigid rotors with unscaled harmonic vibrations, each in one conformer. The entropy of modes under about 100 cm⁻¹ is damped by Grimme's formula. All the methods share these terms.", "rates": "Transition-state theory from the free reactants over each saddle, with Eckart's tunnelling. That is in series with their meeting, as hard spheres 5 Å across, and with the products' parting, by detailed balance with such a meeting (or for a single product, with its falling apart at kT/h). They're forward rates, in the limit of high pressure, with any complex in a steady state. An error of 10 kJ/mol changes one eightfold at 300 °C. The shared entropies' error can be tenfold too, and isn't in the spread."}, "known_errors": ["Against measurements on small molecules, ωB97M-V missed three of our five marks. Its reaction enthalpies are off by 7 kJ/mol on average (8%) in 27 cases with no transition metal, which passed, and by 20 (24%) in 14 with one, which missed. Its 16 rates of abstraction are off threefold on average, which passed. Its 12 other rates are off twentyfold, and their changes between like cases by 106%, which missed. The worst are its only two of transition metals: Ti(NMe2)4 with NH3 is ten million times too slow, for no known reason, and Fe(CO)4 with H2, which changes spin, 20,000 times too fast. Its 20 activation energies are off by 7 kJ/mol (42%), which missed. In that order CCSD(T), which lacks that Ti case, is off by 6%, 16%, elevenfold, eightfold and 21%. Four more cases have no calculated rate. Nearly all the rates are of silanes and germanes, and none is of Mo, W, Ru, Rh or Ir, nor of an exchange between centres, a silylation, an addition to an oxo or a transfer of O.", "In 47 random cases with a rate, most of them small, a separate search from other random starts gave one over ten times higher in 1 (2%), by 300,000 times, and over ten times lower in 2.", "DFT refines only the potential's lowest saddle for a stage, unless that fails. "], "molecules": {"Pt(CH2CHCH2)2": {"spin": "singlet", "charges_e": ["Pt +0.27"], "dipole_D": 0.32, "symmetry_number": 2}, "H2": {"spin": "singlet", "reacting_bonds": ["H–H 0.76 Å, order 1.00"], "dipole_D": 0.0, "symmetry_number": 2}, "PtH2(CH2CHCH2)2": {"spin": "singlet", "reacting_bonds": ["Pt–H 1.57 Å, order 0.84"], "charges_e": ["Pt +0.36"], "dipole_D": 2.31, "symmetry_number": 2}}, "the_parted_bond_in_the_product": "H–H 2.06 Å, order 0.06", "reaction_enthalpy_at_298_K_kJ_mol": {"ωB97M-V": 35.4, "PW6B95-D3(BJ)": 46.5, "PBE0-D3(BJ)": 30.5, "r²SCAN-D4": 22.0, "CCSD(T)": 29.8, "range": "24.5 kJ/mol, 75% of their mean size", "signs": "agree"}, "of_which_zero_point_kJ_mol": 21.2, "reaction_entropy_at_298_K_J_mol_K": -118.5, "ωB97M-V_reaction_free_energy_at_1_bar_kJ_mol": {"100 °C": 79.7, "200 °C": 91.9, "300 °C": 104.3, "400 °C": 116.8}, "paths": [{"whole_spin": "singlet", "tries": 184, "path": "The lowest found. A lower one may exist.", "stages": [{"saddle_between": "the reactants' complex and the product, by descents on the potential, whose saddle is like this one", "imaginary_mode_cm-1": "599i", "enthalpy_over_the_free_reactants_at_298_K_kJ_mol": {"ωB97M-V": 72.3, "PW6B95-D3(BJ)": 85.9, "PBE0-D3(BJ)": 68.7, "r²SCAN-D4": 65.2, "CCSD(T)": 69.1, "range": "20.7 kJ/mol, 29% of their mean size", "signs": "agree"}, "of_which_zero_point_kJ_mol": 9.6, "entropy_at_298_K_J_mol_K": -117.7, "parting": ["H–H 1.10 Å, order 0.46"], "forming": ["Pt–H 1.65 Å, order 0.54", "Pt–H 1.65 Å, order 0.54"], "charge_on_the_first_reactants_atoms_e": 0.04, "structure_Å": "Pt 0.00 0.00 0.00; C -0.27 2.11 0.45; H -0.90 2.55 -0.33; H 0.60 2.71 0.73; C -0.89 1.31 1.47; H -0.42 1.23 2.46; C -1.92 0.42 1.09; H -2.63 0.72 0.31; H -2.29 -0.31 1.82; C 2.03 -0.52 0.81; H 2.49 0.13 1.56; H 2.65 -0.73 -0.07; C 1.04 -1.45 1.21; H 0.70 -1.47 2.25; C 0.30 -2.14 0.20; H -0.53 -2.78 0.51; H 0.84 -2.50 -0.69; H 0.46 0.07 -1.58; H -0.63 0.09 -1.52"}]}], "rates": {"°C": [100, 200, 300, 400], "log10_rate_constant_cm3_per_molecule_and_s": {"ωB97M-V": [-22.6, -20.3, -18.8, -17.7], "PW6B95-D3(BJ)": [-24.5, -21.8, -20.0, -18.8], "PBE0-D3(BJ)": [-22.1, -19.9, -18.5, -17.5], "r²SCAN-D4": [-21.6, -19.5, -18.2, -17.2], "CCSD(T)": [-22.1, -19.9, -18.5, -17.5], "range": [2.9, 2.3, 1.8, 1.6]}, "ωB97M-V_log10_chance_per_collision": [-13.8, -11.5, -10.1, -9.1], "ωB97M-V_limited_at_300_°C_by": "a saddle", "ωB97M-V_tunnelling_factor_at_the_highest_saddle": [1.3, 1.2, 1.1, 1.1]}, "doubts": ["A single product has to lose its energy in collisions, so at a reactor's low pressure the rate can be far lower, or the product may fall apart in another way."], "run_times": ["search over shapes, conformers and spins, with the learned potential OrbMol-v2, 3 runs (2 to 19 atoms): 12 to 139 s each on 4 vCPUs (AMD EPYC, Intel Xeon).", "ωB97X-D3(BJ) relaxations and vibrations, and single points in four functionals, in PySCF, 2 runs (17 to 19 atoms): 759 to 929 s each on 8 vCPUs (AMD EPYC).", "ωB97X-D3(BJ) relaxations and vibrations, and single points in four functionals, in PySCF (2 atoms): 8 s on 4 vCPUs (AMD EPYC).", "search for a reaction's path, with the learned potential OrbMol-v2, 2 runs (19 atoms): 717 to 750 s each on 16 vCPUs (AMD EPYC).", "ωB97X-D3(BJ) saddle search and vibrations, and single points in four functionals, in PySCF (19 atoms): 1,032 s on 8 vCPUs (AMD EPYC).", "CCSD(T) in a triple-zeta basis, and MP2 in that and a quadruple-zeta one, in PySCF, 3 runs (17 to 19 atoms): 2,247 to 3,794 s each on 32 vCPUs (AMD EPYC, Intel Xeon).", "CCSD(T) in a triple-zeta basis, and MP2 in that and a quadruple-zeta one, in PySCF (2 atoms): 4 s on 4 vCPUs (AMD EPYC)."]}